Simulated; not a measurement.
{"formula": "La3N2Cl", "space_group": "P6_3/mmc", "property": "orbital make-up of the electronic states", "method": {"name": "r²SCAN, with Löwdin's projections of the states", "program": "our DFT code", "known_error": "In our tests on 61 crystals, our DFT code and VASP agreed within 0.05 eV on a centre and 1 point on a share nine times in ten, but another choice of orbitals often changes a share by 10 to 60% of itself, and typically moves a centre by 0.1 eV, or by 0.3 for an early metal's d and 0.7 for a metal's p."}, "notes": ["Our DFT code projects the states on free atoms' orbitals, made orthogonal by Löwdin's method, and our own script averages over energy, so counts and shares are approximate.", "A shell's centre is the mean energy of the middle 80% of its filled states, over all its element's atoms, and its marks are the means around their 10% and 90% points. Its count includes its share of the bonds, so a formally empty shell has one too.", "What a shell has below the lowest energy that is counted, as in the 2s bands of N, O and F, is left out, so its count can be short.", "Energies are from the Fermi level, and states are counted down to −12 eV. A shell may have gaps between its marks, so its centre is a mean and needn't be a level. Weight in a distant band can pull a mark far out, and the centre too.", "Densities of states are of both spins, and are converged to about 5%, except beside narrow peaks and in dips. Those at the Fermi level are averaged over about 0.1 eV, so beside a steep edge they take in its tail.", "The rest of the states lies in shells that aren't named, such as most elements' outer s, or in no orbital, as between the atoms. Most metals' empty p shells aren't projected on, so their neighbours' counts and shares take in part of that weight.", "The d shell of La is wide enough to take in part of the neighbours' states, so its weight in the filled states and at the Fermi level can be too high.", "The f shell of La is empty in the free atom, so its count is mixed in from other states, and its weight in the filled states and at the Fermi level depends much on the projection."], "structure": {"cell": {"a": 3.772, "c": 20.507}, "sites": [["La", "2a", 0, 0, 0], ["La", "4f", "1/3", "2/3", 0.1383], ["N", "4f", "1/3", "2/3", 0.5815], ["Cl", "2b", 0, 0, 0.25]], "relaxed_in": "r²SCAN", "starting_structure": "a guess, made by putting other elements into another crystal's structure, and relaxing or resizing it with learned potentials"}, "values": {"filled_shells": {"La 5d": {"electrons_per_atom": 1.7, "centre_eV": -2.65, "lower_mark_eV": -5.4, "upper_mark_eV": -0.3}, "La 4f": {"electrons_per_atom": 0.2, "centre_eV": -2.72, "lower_mark_eV": -4.7, "upper_mark_eV": -0.2}, "N 2p": {"electrons_per_atom": 3.9, "centre_eV": -3.32, "lower_mark_eV": -4.0, "upper_mark_eV": -2.6}, "Cl 3p": {"electrons_per_atom": 5.4, "centre_eV": -6.99, "lower_mark_eV": -7.5, "upper_mark_eV": -6.3}}, "states_at_the_fermi_level_per_eV_per_atom": 0.41, "mean_states_per_eV_per_atom_in_ranges_from_the_fermi_level": {"−1.5 to 0 eV": 0.22, "−0.3 to 0 eV": 0.29, "0 to 0.3 eV": 0.7, "0 to 1.5 eV": 0.7}, "shares_at_the_fermi_level_percent": {"La 5d": 73, "La 4f": 17, "N 2p": 5, "Cl 3p": 1, "the rest": 4}, "states_at_the_fermi_level_per_eV_per_atom_of_its_element": {"La 5d": 0.6, "La 4f": 0.14, "N 2p": 0.061, "Cl 3p": 0.026}}, "ground_state": {"method": "r²SCAN", "program": "our DFT code", "energy_above_hull_meV_per_atom": 0, "magnetic_order": "none"}, "notes_on_the_results": {"notes": ["Within 1.5 eV of the Fermi level the density of states, per eV and atom and averaged over about 0.1 eV, is highest (1.08) at the upper end of that range. Unaveraged, it is under 0.002, as in a gap or a very light band, from about −2.18 to −1.38 eV."]}, "run_times": {"this_property": ["Our DFT code, r²SCAN single point with density of states (12 atoms, 363 k-points, 1,600-point k-mesh for the density of states): 37 s on 16 vCPUs (Intel Xeon)."]}}